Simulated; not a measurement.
{"formula": "Rb2Sn2S5", "space_group": "C2/c", "property": "orbital make-up of the electronic states", "method": {"name": "r²SCAN+rVV10, with Löwdin's projections of the states", "program": "our DFT code", "known_error": "In our tests on 61 crystals, our DFT code and VASP agreed within 0.05 eV on a centre and 1 point on a share nine times in ten, but another choice of orbitals often changes a share by 10 to 60% of itself, and typically moves a centre by 0.1 eV, or by 0.3 for an early metal's d and 0.7 for a metal's p."}, "notes": ["Our DFT code projects the states on free atoms' orbitals, made orthogonal by Löwdin's method, and our own script averages over energy, so counts and shares are approximate.", "A shell's centre is the mean energy of the middle 80% of its filled states, over all its element's atoms, and its marks are the means around their 10% and 90% points. Its count includes its share of the bonds, so a formally empty shell has one too.", "Energies are from the valence-band top, and states are counted down to −17 eV. A shell may have gaps between its marks, so its centre is a mean and needn't be a level. Weight in a distant band can pull a mark far out, and the centre too.", "The shares of the highest filled and the lowest empty state are means over any states that are degenerate with them. Those within 0.3 eV can differ, since a flatter band nearby can outweigh that state.", "The rest of the states lies in shells that aren't named, such as most elements' outer s, or in no orbital, as between the atoms. Most metals' empty p shells aren't projected on, so their neighbours' counts and shares take in part of that weight.", "These states are calculated without spin–orbit coupling, which would split Rb 4p and Sn 5p.", "The remaining notes are on the crystal's structure and ground state.", "The gap in r²SCAN+rVV10 is typically 20 to 30% too narrow, by our tests."], "structure": {"cell": {"a": 11.079, "b": 8.016, "c": 11.772, "beta": 108.52}, "sites": [["Rb", "8f", 0.2263, 0.1712, 0.3195], ["Sn", "8f", 0.095, 0.346, 0.9428], ["S", "4e", 0, 0.8077, 0.25], ["S", "8f", 0.011, 0.3674, 0.1121], ["S", "8f", 0.1916, 0.0585, 0.0352]], "relaxed_in": "r²SCAN+rVV10", "starting_structure": "a guess, made by putting other elements into another crystal's structure, and relaxing or resizing it with learned potentials"}, "values": {"filled_shells": {"Rb 4p": {"electrons_per_atom": 6.0, "centre_eV": -9.77, "lower_mark_eV": -9.9, "upper_mark_eV": -9.7}, "Sn 5s": {"electrons_per_atom": 1.2, "centre_eV": -7.62, "lower_mark_eV": -13.1, "upper_mark_eV": -5.1}, "Sn 5p": {"electrons_per_atom": 2.0, "centre_eV": null, "lower_mark_eV": null, "upper_mark_eV": -1.8}, "S 3p": {"electrons_per_atom": 4.8, "centre_eV": -1.63, "lower_mark_eV": -4.5, "upper_mark_eV": -0.4}}, "shares_within_0.3_eV_of_the_valence_band_top_percent": {"S 3p": 96, "Sn 5p": 1, "the rest": 3}, "shares_within_0.3_eV_of_the_conduction_band_bottom_percent": {"S 3p": 47, "Sn 5s": 31, "Sn 5p": 7, "the rest": 15}, "shares_of_the_highest_filled_state_percent": {"S 3p": 97, "Sn 5p": 1, "the rest": 2}, "shares_of_the_lowest_empty_state_percent": {"S 3p": 38, "Sn 5s": 27, "Sn 5p": 4, "the rest": 32}}, "ground_state": {"method": "r²SCAN+rVV10", "program": "our DFT code", "energy_above_hull_meV_per_atom": 0, "magnetic_order": "none"}, "notes_on_the_results": {"notes": ["Part of Sn 5p lies far down, among the s bands, which pull its lower mark down to −12.1 eV, and can pull its centre too, which comes out at −5.33 eV, so neither is given as a value.", "The highest energy at which Rb 4p holds most of the states is −9.59 eV, and the next band begins 2.15 eV above that."]}, "run_times": {"this_property": ["Our DFT code, r²SCAN+rVV10 single point with density of states (18 atoms, 48 k-points, 405-point k-mesh for the density of states): 88 s on 16 vCPUs (Intel Xeon)."]}}